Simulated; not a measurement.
{"formula": "CaLaIr2Ga", "space_group": "Imm2", "property": "plasma frequency and Fermi velocity", "method": {"name": "r²SCAN", "program": "The DFT code and BoltzTraP2 26.3.1", "known_error": "In our tests on 28 metals, its plasma frequencies missed the measured ones by 13% in the median and were mostly too high, most of all in the magnets Fe and FeSn, at 1.7 and 2.6 times the measured."}, "notes": ["BoltzTraP2 interpolated the bands from 820 irreducible k-points. The sums over the Fermi surface are at 300 K, without spin–orbit coupling. The plasma frequency is Drude's, unscreened. All electrons are taken to have one mean free path λ, which isn't calculated. Correlations that make electrons heavier are left out."], "values": {"plasma_frequency_eV": 3.68, "rms_fermi_velocity_1e5_m_per_s": 4.35, "resistivity_times_mean_free_path_1e-16_ohm_m2": 17.2, "lowest_plasma_frequency_eV": 2.47, "highest_plasma_frequency_eV": 5.15, "resistivity_times_mean_free_path_along_best_axis_1e-16_ohm_m2": 9.37, "resistivity_times_mean_free_path_along_worst_axis_1e-16_ohm_m2": 34.4}, "structure": {"cell": {"a": 4.092, "b": 5.834, "c": 8.916}, "sites": [["Ca", "2a", 0, 0, 0], ["La", "2a", 0, 0, 0.3966], ["Ir", "4d", 0, 0.2611, 0.7023], ["Ga", "2b", 0, 0.5, 0.2025]], "relaxed_in": "r²SCAN", "starting_structure": "a guess, made by putting other elements into another crystal's structure, and relaxing or resizing it with learned potentials"}, "ground_state": {"method": "r²SCAN", "program": "dft", "energy_above_hull_meV_per_atom": 0, "magnetic_order": "none"}, "notes_on_the_results": {"notes": ["The plasma frequency is 5.15 eV along a, 2.82 along b and 2.47 along c, with a root mean square of 3.68. On their own k-mesh, these sums have 0.58 states per eV and atom at the Fermi level.", "The resistivity times λ is 9.37 × 10⁻¹⁶ Ω m² along a, 25.9 along b and 34.4 along c, with a harmonic mean of 17.2."]}, "run_times": {"this_property": ["r²SCAN single point with band energies, 4 runs (5 atoms, 576 k-points): from 28 s (bands at 136 k-points) to 41 s (bands at 298 k-points) on 4 vCPUs (AMD EPYC), summing to 2.5 min.", "r²SCAN single point with band energies (5 atoms, 576 k-points, bands at 820 k-points): 18 s on 16 vCPUs (AMD EPYC).", "BoltzTraP2, band interpolation and Boltzmann transport, 3 runs (5 atoms, 2 bands): from 2 s (136 irreducible k-points) to 5 s (820 irreducible k-points) on 4 vCPUs (AMD EPYC), summing to 10 s.", "Together these used 15 vCPU-minutes."]}}